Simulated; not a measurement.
{"formula": "Li3CmTe3", "space_group": "R-3", "property": "effective masses", "method": {"name": "r²SCAN+rVV10 without spin–orbit coupling or phonons, as the bare bands' conductivity masses, averaged over each edge's carriers at 300 K", "program": "The DFT code and BoltzTraP2 26.3.1", "known_error": "We have no test on magnets or on bands as narrow as its electrons', whose masses depend strongly on the functional, and whose real carriers often hop as small polarons."}, "notes": ["A carrier's mass is the harmonic mean over directions.", "The distance to the next band is the least at one k-point, among the states within 0.1 eV of the edge.", "The moments are held in their order, which a real crystal may have lost at 300 K. Another order, even of nearly the same energy, can halve or double a heavy mass.", "Values are capped at 50 mₑ. A heavier mass is only rough, and the interpolation's noise can make it far too light.", "In reality an actinide's 5f bands are much changed by spin–orbit coupling and by correlation, which are left out, so the figures for any edge that is made of them are only a rough guide.", "Coordinates of k are in the reciprocal axes of the conventional cell.", "The remaining notes are on the crystal's structure and ground state.", "Nearly all the compounds of Cm from which the hull is built are copies of like elements' compounds, so a missing competing phase is likelier than usual.", "The gap in r²SCAN+rVV10 is typically 20 to 30% too narrow, by our tests.", "With spin–orbit coupling a gap in r²SCAN+rVV10 is usually too narrow, so it needn't be nearer the real one than the gap without.", "r²SCAN+rVV10 can choose the wrong magnetic order, or give one to a crystal that really has none."], "caution": "Some of these results are doubtful; see the notes after them.", "values": {"electron_mass_mₑ": 21, "electron_masses_by_direction_mₑ": {"in the ab plane": 16, "along c": "over 50"}, "electron_density_of_states_mass_mₑ": 19, "effective_density_of_conduction_states_at_300_K_per_cm3": 2.1e+21, "conduction_bottom_at": "zone-boundary point k = (0, 0.5, 1)", "distance_to_the_next_conduction_band_of_its_spin_eV": 0.01, "hole_mass_mₑ": 0.69, "hole_masses_by_direction_mₑ": {"in the ab plane": 1.6, "along c": 0.33}, "hole_density_of_states_mass_mₑ": 0.95, "effective_density_of_valence_states_at_300_K_per_cm3": 2.3e+19, "valence_top_at": "Γ", "distance_to_the_next_valence_band_of_its_spin_eV": 0.01}, "structure": {"cell": {"a": 7.888, "c": 21.867}, "sites": [["Li", "18f", 0.0058, 0.317, 0.1223], ["Cm", "6c", 0, 0, 0.3341], ["Te", "18f", 0.0032, 0.3527, 0.9177]], "relaxed_in": "r²SCAN+rVV10", "starting_structure": "a guess, made by putting other elements into another crystal's structure, with its cell estimated from like compounds, by learned potentials and a fit to DFT's volumes"}, "ground_state": {"method": "r²SCAN+rVV10", "program": "dft", "energy_above_hull_meV_per_atom": 25, "magnetic_order": "antiferromagnetic"}, "notes_on_the_results": {"notes": ["Electrons, whose edge lies at the zone-boundary point k = (0, 0.5, 1): 15.5 mₑ in the ab plane and 66 along c, with a harmonic mean of 20.7. Their density-of-states mass, with all bands and valleys, is 18.8 mₑ. At the edge's own wavevector, the next band of its spin lies 0.05 eV higher. Among the states within 0.1 eV of the edge, that vertical distance falls to about 0.01 eV.", "HSE06 puts the conduction bottom at zone-boundary point k = (0.5, 0, 0.5), so the electrons' masses may differ from these."]}, "run_times": {"this_property": ["r²SCAN+rVV10 single point with band energies, 7 runs (14 atoms, 100 k-points, spin-polarised): from 25 s (bands at 30 k-points) to 4.3 min (bands at 320 k-points) on 16 vCPUs, summing to 13 min.", "BoltzTraP2, band interpolation and Boltzmann transport (14 atoms, 22 bands, 362 irreducible k-points): 32 s on 4 vCPUs (AMD EPYC).", "Together these used 3.5 vCPU-hours."]}}